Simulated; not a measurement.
{"material": "P6₃/mmc Ti(10-10) on C2/m Ga₂O₃(100)", "family": "metals on semiconductors and insulators", "design": {"substrate": "Ga2O3", "film": "Ti", "fit": 1}, "method": "One abrupt interface between two stoichiometric slabs in vacuum, at 0 K, with the film strained to the substrate. Indices are on the axes of each space group's standard setting. Each crystal was relaxed beforehand in r²SCAN+rVV10 in VASP. The learned potential PET-MAD ranked its faces and endings, and with D3 chose the arrangement, and but for magnetic metals and some other magnets set the film's thinning and inner displacements and each slab's far face, which DFT holds as they are. r²SCAN+rVV10 in our DFT code (PAW, 480 eV, dipole correction) relaxed up to 6 Å on each side of the interface, and the same atoms of each slab alone, for up to three pairs of endings. The values are those of the pair with the highest work of separation less the cost of its two cuts, which is the potential's less what the bare slabs gain in DFT. Band edges are those of the unstrained bulk crystals in HSE06, plus any spin–orbit shift from r²SCAN in VASP, lined up by the atoms' potentials in each slab's middle, and followed to the interface along any field there.", "check_against_measurements": {"summary": "The barriers were compared with published measurements on 249 pairs, whatever face was measured and with a pair's two barriers related by its measured gap, and were 0.45 eV off for electrons and 0.53 for holes (root mean square), with the largest misses on wide gaps. Their differences between two substrates under one metal beat predicting none, though for electrons only narrowly without the gaps of over 5 eV, but those between two metals on one substrate didn't: they were 0.44 eV off against 0.38, though 70% of those measured at 0.2 eV or more had the right sign. The works were compared with those of 62 pairs, mostly from liquid drops on ceramics or glass and then raised by 28% (the median by which the solid metals' calculated surface energies exceed their liquids' measured surface tensions), and were 0.76 J/m² too high on average, most of all on nitrides, SiC and diamond, and their differences were worse than predicting none (1.04 against 0.54 J/m²). The dipole is unchecked. Where two metals' barriers were calculated to differ by 0.65 eV or more, the measured difference was typically a third of that, so a ranking of metals is the calculation's, and may not hold in real contacts. The 25 electron barriers that were calculated at 0.6 eV or less, with 1.5 eV or more for holes, were 0.5 eV too low on average. About a fifth of the library was added after this comparison: most of its magnets, ordered alloys and semimetals, every crystal of over 24 atoms, and those with Pr, Nd or a noble gas. Eleven electron barriers with those metals, seven of them Cr's, were then 0.77 eV off, or 0.43 without Cr on BN, which was 2.2 eV too low. Three more were stopped unfinished.", "properties": {"electron barrier": {"bar": "missed, with an error in a change of substrate of 0.63 eV, against a bar of 0.40 and 1.31 for predicting no change", "least_change_taken_as_resolved": "0.65 eV"}, "hole barrier": {"bar": "missed, with an error in a change of substrate of 0.80 eV, against a bar of 0.40 and 1.71 for predicting no change", "least_change_taken_as_resolved": "0.8 eV"}}, "failed": {"a barrier's change between two metals on one substrate": "an error of 0.44 eV, against a bar of 0.40 and 0.38 for predicting no change", "work of separation": "an error in a change of 1.04 J/m², against a bar of 0.45 and 0.54 for predicting no change"}}, "known_limit": "Against measurements of liquid metals on crystals with a gap, this method's works of separation did worse than predicting no change. They are those of ideal, clean faces, and can be many times the measured ones, above all on diamond, SiC and nitrides. Our DFT code often warns that a k-mesh, which is shifted off Γ, lacks the crystal's symmetry. For 107 bulk crystals with that warning, the HSE06 gaps were within 0.1 eV of VASP's. Its effect on the slabs is untested.", "warnings": ["Nothing tests how far the two crystals would react in time, or whether this interface could be grown. Other faces, endings or oxygen contents can give very different values."], "caution": "Some of these results are doubtful; see the notes after them.", "substrate": {"formula": "Ga2O3", "space_group": "C2/m", "lattice_lengths_A": [12.235, 3.04, 5.807], "face": "(100)", "cells_in_the_ending": 1, "outer_planes_before_relaxing": "GaO₂, Ga at 1.0 Å, O₂ at 2.1 Å", "on_the_relaxed_bare_face": "each element's outermost atom lies at a depth of 0.0 Å for O and 0.3 Å for Ga", "hse06_gap_eV": 4.17, "r2scan_rvv10_gap_without_spin_orbit_coupling_eV": 2.97, "spin_orbit_coupling_included": true, "bare_ionisation_energy_eV": 8.14, "bare_electron_affinity_eV": 3.97}, "film": {"formula": "Ti", "space_group": "P6_3/mmc", "lattice_lengths_A": [2.93, 2.93, 4.638], "face": "(10-10)", "cells_in_the_ending": 1, "outer_planes_before_relaxing": "Ti, Ti at 0.8 Å, Ti at 2.5 Å", "note": "The lattice lengths are the unstrained crystal's, and the bare levels the strained film's.", "bare_work_function_eV": 3.88}, "fit": "4 cells of Ti(10-10) on 3 of Ga₂O₃(100), with [1-210] along [001], in 53.0 Å² and 160 atoms; the film is strained by −0.9% and −1.7% in the plane and +1.5% along its normal", "values": {"electron_barrier_eV": 0.16, "hole_barrier_eV": 4.0, "work_of_separation_J_per_m2": 2.19, "shortest_distance_across_A": 1.98, "interface_dipole_eV": -0.26}, "standard_errors": {"electron_barrier_eV": 0.2, "hole_barrier_eV": 0.2, "interface_dipole_eV": 0.2}, "definitions": {"electron_barrier_eV": "The substrate's conduction edge less the Fermi level.", "hole_barrier_eV": "The Fermi level less the substrate's valence edge.", "work_of_separation_J_per_m2": "The energy to part the interface into two relaxed slabs, with the film still strained.", "shortest_distance_across_A": "The shortest distance between an atom of the substrate and one of the film.", "interface_dipole_eV": "How far joining raises the film's levels against the substrate's, from where a common vacuum level puts them.", "standard_errors": "Rough allowances for tied endings, a field in a slab, charge in r²SCAN's bands or a semimetal's gap on the k-mesh. They aren't statistical, and leave out the method's own error."}, "search": ["the learned potential PET-MAD, with D3's dispersion, relaxed 32 placings, and has a work of separation of 2.46 J/m² for this one", "Ga₂O₃ ends, before relaxing and in one cell of its face, in GaO₂, Ga at 1.0 Å, O₂ at 2.1 Å", "Ti ends, before relaxing and in one cell of its face, in Ti, Ti at 0.8 Å, Ti at 2.5 Å"], "other_endings": [], "bonding": "shortest distance across 1.98 Å (Ti–O, the film's atom first); contacts within 1.17 times their covalent radii and 0.7 Å of both atoms' shortest: Ti–O 7.6 per nm² at 1.98–1.99 Å, Ti–Ga 5.7 per nm² at 2.84–3.04 Å", "structure": {"cell_A": [[0.0, 5.807, 0.0], [-9.119, 0.0, 0.0], [0.0, 0.0, 48.0]], "symbols": "O O Ga Ga O O Ga Ga O O O O Ga Ga O O Ga Ga O O O O Ga Ga O O Ga Ga O O O O Ga Ga O O Ga Ga O O O O Ga Ga O O Ga Ga O O O O Ga Ga O O Ga Ga O O O O Ga Ga O O Ga Ga O O O O Ga Ga O O Ga Ga O O O O Ga Ga O O Ga Ga O O O O Ga Ga O O Ga Ga O O O O Ga Ga O O Ga Ga O O O O Ga Ga O O Ga Ga O O Ti Ti Ti Ti Ti Ti Ti Ti Ti Ti Ti Ti Ti Ti Ti Ti Ti Ti Ti Ti Ti Ti Ti Ti Ti Ti Ti Ti Ti Ti Ti Ti Ti Ti Ti Ti Ti Ti Ti Ti", "substrate_atoms": 120, "positions_from_the_learned_potential_A": [[-4.56, 1.22, 6.54], [-4.56, 4.52, 6.56], [-6.08, 5.78, 6.82], [-4.56, 2.87, 7.42], [-6.08, 2.85, 8.48], [-6.08, 5.8, 8.71], [-4.56, 5.77, 9.73], [-3.04, 2.96, 10.43], [-4.56, 4.15, 10.57], [-4.56, 1.57, 10.64], [-6.08, 2.75, 12.46], [-3.04, 0.14, 12.54], [-4.56, 1.35, 12.62], [-6.08, 4.34, 13.43], [-4.56, 4.3, 14.47], [-4.56, 1.48, 14.55], [-6.08, 1.44, 15.59], [-4.56, 4.43, 16.4], [-6.08, 5.64, 16.48], [-6.08, 3.03, 16.57], [-4.56, 4.21, 18.4], [-4.56, 1.6, 18.48], [-6.08, 2.81, 18.56], [-4.56, 5.8, 19.37], [-6.08, 5.76, 20.41], [-6.08, 2.94, 20.5], [-4.56, 2.9, 21.53], [-3.04, 0.08, 22.34], [-4.56, 1.29, 22.42], [-4.56, 4.49, 22.51], [-6.07, 5.66, 24.38], [-3.05, 3.03, 24.48], [-4.56, 4.25, 24.45], [-6.06, 1.43, 25.37], [-4.56, 1.42, 26.5], [-4.56, 4.38, 26.39], [-6.09, 4.34, 27.34], [-4.56, 1.43, 28.48], [-6.1, 2.82, 28.39], [-6.1, 0.05, 28.41], [-1.52, 1.22, 6.54], [-1.52, 4.52, 6.56], [-3.04, 5.78, 6.82], [-1.52, 2.87, 7.42], [-3.04, 2.85, 8.48], [-3.04, 5.8, 8.71], [-1.52, 5.77, 9.73], [-0.0, 2.96, 10.43], [-1.52, 4.15, 10.57], [-1.52, 1.57, 10.64], [-3.04, 2.75, 12.46], [-0.0, 0.14, 12.54], [-1.52, 1.35, 12.62], [-3.04, 4.34, 13.43], [-1.52, 4.3, 14.47], [-1.52, 1.48, 14.55], [-3.04, 1.44, 15.59], [-1.52, 4.43, 16.4], [-3.04, 5.64, 16.48], [-3.04, 3.03, 16.57], [-1.52, 4.21, 18.4], [-1.52, 1.6, 18.48], [-3.04, 2.81, 18.56], [-1.52, 5.8, 19.37], [-3.04, 5.76, 20.41], [-3.04, 2.94, 20.5], [-1.52, 2.9, 21.53], [-0.0, 0.08, 22.34], [-1.52, 1.29, 22.42], [-1.52, 4.49, 22.51], [-3.05, 5.66, 24.38], [-0.0, 3.03, 24.43], [-1.52, 4.24, 24.46], [-3.06, 1.43, 25.37], [-1.52, 1.41, 26.41], [-1.5, 4.37, 26.39], [-3.03, 4.34, 27.34], [-1.42, 1.43, 28.32], [-3.02, 2.82, 28.39], [-3.01, 0.05, 28.41], [-7.6, 1.22, 6.54], [-7.6, 4.52, 6.56], [-0.0, 5.78, 6.82], [-7.6, 2.87, 7.42], [-0.0, 2.85, 8.48], [-0.0, 5.8, 8.71], [-7.6, 5.77, 9.73], [-6.08, 2.96, 10.43], [-7.6, 4.15, 10.57], [-7.6, 1.57, 10.64], [-9.12, 2.75, 12.46], [-6.08, 0.14, 12.54], [-7.6, 1.35, 12.62], [-9.12, 4.34, 13.43], [-7.6, 4.3, 14.47], [-7.6, 1.48, 14.55], [0.0, 1.44, 15.59], [-7.6, 4.43, 16.4], [-9.12, 5.64, 16.48], [0.0, 3.03, 16.57], [-7.6, 4.21, 18.4], [-7.6, 1.6, 18.48], [-9.12, 2.81, 18.56], [-7.6, 5.8, 19.37], [0.0, 5.76, 20.41], [0.0, 2.94, 20.5], [-7.6, 2.9, 21.53], [-6.08, 0.08, 22.34], [-7.6, 1.29, 22.42], [-7.6, 4.49, 22.51], [-0.0, 5.65, 24.36], [-6.07, 3.03, 24.48], [-7.6, 4.24, 24.46], [-0.0, 1.43, 25.31], [-7.6, 1.41, 26.4], [-7.62, 4.37, 26.39], [-0.0, 4.34, 27.43], [-7.69, 1.43, 28.32], [-9.12, 2.78, 28.4], [-9.12, 0.07, 28.44], [-4.55, 1.42, 41.46], [-6.83, 5.76, 40.58], [-4.55, 5.79, 39.02], [-6.83, 4.33, 38.12], [-4.55, 1.43, 36.47], [-6.83, 5.78, 35.56], [-4.55, 5.79, 34.04], [-6.87, 4.33, 32.92], [-4.56, 1.44, 31.58], [-6.47, 0.02, 30.34], [-9.11, 1.42, 41.46], [-2.27, 5.76, 40.58], [-9.11, 5.79, 39.02], [-2.27, 4.33, 38.12], [-9.11, 1.43, 36.47], [-2.27, 5.78, 35.56], [-9.11, 5.77, 33.81], [-2.24, 4.33, 32.92], [-0.0, 1.45, 31.05], [-2.64, 0.02, 30.34], [-4.55, 4.32, 41.46], [-6.83, 2.86, 40.58], [-4.55, 2.88, 39.02], [-6.83, 1.42, 38.12], [-4.55, 4.34, 36.47], [-6.83, 2.88, 35.56], [-4.55, 2.87, 34.04], [-6.89, 1.43, 32.92], [-4.56, 4.34, 31.69], [-6.48, 2.86, 30.33], [-9.11, 4.32, 41.46], [-2.27, 2.86, 40.58], [-9.11, 2.88, 39.02], [-2.27, 1.42, 38.12], [-9.11, 4.34, 36.47], [-2.27, 2.88, 35.56], [-9.11, 2.9, 33.82], [-2.21, 1.43, 32.92], [-0.0, 4.34, 31.35], [-2.64, 2.86, 30.33]], "relaxed_positions_A": [[-4.56, 1.22, 6.54], [-4.56, 4.52, 6.56], [-6.08, 5.78, 6.82], [-4.56, 2.87, 7.42], [-6.08, 2.85, 8.48], [-6.08, 5.8, 8.71], [-4.56, 5.77, 9.73], [-3.04, 2.96, 10.43], [-4.56, 4.15, 10.57], [-4.56, 1.57, 10.64], [-6.08, 2.75, 12.46], [-3.04, 0.14, 12.54], [-4.56, 1.35, 12.62], [-6.08, 4.34, 13.43], [-4.56, 4.3, 14.47], [-4.56, 1.48, 14.55], [-6.08, 1.44, 15.59], [-4.56, 4.43, 16.4], [-6.08, 5.64, 16.48], [-6.08, 3.03, 16.57], [-4.56, 4.21, 18.4], [-4.56, 1.6, 18.48], [-6.08, 2.81, 18.56], [-4.56, 5.8, 19.37], [-6.08, 5.76, 20.41], [-6.08, 2.94, 20.5], [-4.56, 2.9, 21.53], [-3.04, 0.08, 22.34], [-4.56, 1.29, 22.42], [-4.56, 4.49, 22.51], [-6.07, 5.67, 24.35], [-3.05, 3.02, 24.44], [-4.56, 4.24, 24.47], [-6.03, 1.43, 25.39], [-4.56, 1.42, 26.51], [-4.56, 4.38, 26.38], [-6.08, 4.34, 27.36], [-4.56, 1.43, 28.72], [-6.12, 2.85, 28.43], [-6.12, 0.03, 28.45], [-1.52, 1.22, 6.54], [-1.52, 4.52, 6.56], [-3.04, 5.78, 6.82], [-1.52, 2.87, 7.42], [-3.04, 2.85, 8.48], [-3.04, 5.8, 8.71], [-1.52, 5.77, 9.73], [-0.0, 2.96, 10.43], [-1.52, 4.15, 10.57], [-1.52, 1.57, 10.64], [-3.04, 2.75, 12.46], [0.0, 0.14, 12.54], [-1.52, 1.35, 12.62], [-3.04, 4.34, 13.43], [-1.52, 4.3, 14.47], [-1.52, 1.48, 14.55], [-3.04, 1.44, 15.59], [-1.52, 4.43, 16.4], [-3.04, 5.64, 16.48], [-3.04, 3.03, 16.57], [-1.52, 4.21, 18.4], [-1.52, 1.6, 18.48], [-3.04, 2.81, 18.56], [-1.52, 5.8, 19.37], [-3.04, 5.76, 20.41], [-3.04, 2.94, 20.5], [-1.52, 2.9, 21.53], [0.0, 0.08, 22.34], [-1.52, 1.29, 22.42], [-1.52, 4.49, 22.51], [-3.05, 5.67, 24.35], [-0.0, 3.03, 24.41], [-1.53, 4.24, 24.47], [-3.09, 1.43, 25.39], [-1.52, 1.42, 26.37], [-1.52, 4.38, 26.37], [-3.04, 4.34, 27.36], [-1.42, 1.44, 28.29], [-3.0, 2.85, 28.43], [-3.0, 0.03, 28.45], [-7.6, 1.22, 6.54], [-7.6, 4.52, 6.56], [-0.0, 5.78, 6.82], [-7.6, 2.87, 7.42], [-0.0, 2.85, 8.48], [-0.0, 5.8, 8.71], [-7.6, 5.77, 9.73], [-6.08, 2.96, 10.43], [-7.6, 4.15, 10.57], [-7.6, 1.57, 10.64], [-9.12, 2.75, 12.46], [-6.08, 0.14, 12.54], [-7.6, 1.35, 12.62], [-9.12, 4.34, 13.43], [-7.6, 4.3, 14.47], [-7.6, 1.48, 14.55], [0.0, 1.44, 15.59], [-7.6, 4.43, 16.4], [-9.12, 5.64, 16.48], [0.0, 3.03, 16.57], [-7.6, 4.21, 18.4], [-7.6, 1.6, 18.48], [-9.12, 2.81, 18.56], [-7.6, 5.8, 19.37], [0.0, 5.76, 20.41], [0.0, 2.94, 20.5], [-7.6, 2.9, 21.53], [-6.08, 0.08, 22.34], [-7.6, 1.29, 22.42], [-7.6, 4.49, 22.51], [0.0, 5.66, 24.33], [-6.07, 3.02, 24.44], [-7.59, 4.24, 24.47], [0.0, 1.43, 25.32], [-7.59, 1.42, 26.37], [-7.6, 4.38, 26.37], [0.0, 4.35, 27.4], [-7.7, 1.44, 28.3], [-9.12, 2.79, 28.34], [-9.12, 0.08, 28.38], [-4.56, 1.43, 41.54], [-6.84, 5.77, 40.67], [-4.56, 5.79, 39.1], [-6.84, 4.33, 38.2], [-4.55, 1.44, 36.55], [-6.84, 5.79, 35.64], [-4.56, 5.79, 34.05], [-6.87, 4.34, 32.86], [-4.56, 1.45, 31.56], [-6.56, 0.06, 30.38], [-9.12, 1.43, 41.54], [-2.28, 5.77, 40.67], [-9.12, 5.79, 39.1], [-2.28, 4.33, 38.2], [-9.11, 1.44, 36.55], [-2.28, 5.79, 35.64], [-9.12, 5.74, 33.98], [-2.25, 4.34, 32.86], [0.0, 1.44, 30.99], [-2.56, 0.06, 30.38], [-4.56, 4.33, 41.54], [-6.84, 2.87, 40.67], [-4.56, 2.89, 39.1], [-6.84, 1.43, 38.2], [-4.55, 4.34, 36.55], [-6.84, 2.89, 35.64], [-4.56, 2.9, 34.05], [-6.96, 1.44, 32.93], [-4.56, 4.35, 31.72], [-6.56, 2.82, 30.37], [-9.12, 4.33, 41.54], [-2.28, 2.87, 40.67], [-9.12, 2.89, 39.1], [-2.28, 1.43, 38.2], [-9.11, 4.34, 36.55], [-2.28, 2.89, 35.64], [-9.12, 2.94, 33.98], [-2.15, 1.44, 32.93], [0.0, 4.34, 31.56], [-2.56, 2.82, 30.37]], "largest_force_eV_per_A": 0.079}, "notes_on_the_results": {"warnings": ["The Fermi level has reached r²SCAN's own conduction band, whose carriers hold it back, so the barriers are less sure. The edges are read just behind the relaxed atoms."]}, "run_times": ["structure search with the learned potential PET-MAD and D3 (160 atoms): 269 s on 16 vCPUs (Intel Xeon).", "r²SCAN+rVV10 potentials and edges of a bulk crystal in our DFT code (10 atoms): 6 s on 16 vCPUs (AMD EPYC).", "HSE06 band edges of a bulk crystal in our DFT code (10 atoms): 10 s on 16 vCPUs (AMD EPYC).", "r²SCAN+rVV10 relaxation of a slab in our DFT code, 3 runs (40 to 160 atoms): 52 to 838 s each on 16 vCPUs (AMD EPYC).", "r²SCAN+rVV10 single point of a slab in our DFT code (160 atoms): 175 s on 60 vCPUs (Intel Xeon).", "r²SCAN+rVV10 single point of a slab in our DFT code, 2 runs (40 to 120 atoms): 17 to 135 s each on 16 vCPUs (AMD EPYC)."]}